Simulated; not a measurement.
{"material": "Pnma GdScO₃(001) on Fd-3m MgAl₂O₄(110)", "family": "junctions of semiconductors and insulators", "design": {"substrate": "MgAl2O4", "film": "GdScO3", "fit": 1}, "method": "One abrupt interface between two stoichiometric slabs in vacuum, at 0 K, with the film strained to the substrate. Indices are on the axes of each space group's standard setting. Each crystal was relaxed beforehand in r²SCAN+rVV10 in VASP. The learned potential PET-MAD ranked its faces and endings, and with D3 chose the arrangement, and but for magnetic metals and some other magnets set the film's thinning and inner displacements and each slab's far face, which DFT holds as they are. r²SCAN+rVV10 in our DFT code (PAW, 480 eV, dipole correction) relaxed up to 6 Å on each side of the interface, and the same atoms of each slab alone, for up to three pairs of endings. The values are those of the pair with the highest work of separation less the cost of its two cuts, which is the potential's less what the bare slabs gain in DFT. Band edges are those of the unstrained bulk crystals in HSE06, plus any spin–orbit shift from r²SCAN in VASP, lined up by the atoms' potentials in each slab's middle, and followed to the interface along any field there.", "check_against_measurements": {"summary": "The valence offsets were compared with published measurements on 103 pairs, whatever face was measured, and the conduction offsets on 40, many of them derived from measured gaps. They were 0.91 and 0.93 eV off (root mean square). Half of the valence offsets were within 0.38 eV, but 19 missed by over 1 eV, and the worst by 3.9 eV. Sorted afterwards, those with a face that is said to be made neutral by a partly filled plane, or with a warning of a field, did no better than predicting no change, and those with a gap of over 6 eV were about 1.2 eV off. The work and the dipole are unchecked. About a fifth of the library was added after this comparison: most of its magnets, ordered alloys and semimetals, every crystal of over 24 atoms, and those with Pr, Nd or a noble gas.", "properties": {"valence offset": {"bar": "missed, with a mean error in a change of 0.92 eV, against a bar of 0.35 and 1.76 for predicting no change", "least_change_taken_as_resolved": "0.95 eV"}, "conduction offset": {"bar": "missed, with a mean error in a change of 0.70 eV, against a bar of 0.35 and 1.42 for predicting no change", "least_change_taken_as_resolved": "0.95 eV"}}}, "known_limit": "Where our DFT code holds a lanthanide's 4f shell in the core, it uses pslibrary's PAW files with an added f projector. That projector was set by agreement with VASP, so a repeat in VASP isn't wholly independent. Our DFT code often warns that a k-mesh, which is shifted off Γ, lacks the crystal's symmetry. For 107 bulk crystals with that warning, the HSE06 gaps were within 0.1 eV of VASP's. Its effect on the slabs is untested.", "warnings": ["The 4f electrons of Gd are held in the core, as for a trivalent atom, by pslibrary's PAW files with an added f projector that was set by agreement with VASP.", "Nothing tests how far the two crystals would react in time, or whether this interface could be grown. Other faces, endings or oxygen contents can give very different values."], "caution": "Some of these results are doubtful; see the notes after them.", "substrate": {"formula": "MgAl2O4", "space_group": "Fd-3m", "lattice_lengths_A": [8.062, 8.062, 8.062], "face": "(110)", "cells_in_the_ending": 1, "outer_planes_before_relaxing": "AlO, O at 0.3 Å, Mg₂Al₂O₄ at 1.6 Å, Al₂O₂ at 2.9 Å (the cut goes through a plane of Al₂O₂, and leaves it partly filled, with AlO)", "on_the_relaxed_bare_face": "each element's outermost atom lies at a depth of 0.0 Å for O, 0.3 Å for Al and 1.2 Å for Mg", "hse06_gap_eV": 7.27, "r2scan_rvv10_gap_without_spin_orbit_coupling_eV": 6.22, "spin_orbit_coupling_included": false, "bare_ionisation_energy_eV": 8.0, "bare_electron_affinity_eV": 0.73}, "film": {"formula": "GdScO3", "space_group": "Pnma", "lattice_lengths_A": [5.74, 7.91, 5.451], "face": "(001)", "cells_in_the_ending": 1, "outer_planes_before_relaxing": "O₂, O at 0.4 Å, Gd₂Sc₂ at 1.0 Å, O at 1.7 Å", "on_the_relaxed_bare_face": "each element's outermost atom lies at a depth of 0.0 Å for O, 0.7 Å for Gd and 0.8 Å for Sc", "note": "The lattice lengths are the unstrained crystal's, and the bare levels the strained film's.", "hse06_gap_eV": 6.28, "r2scan_rvv10_gap_without_spin_orbit_coupling_eV": 5.03, "spin_orbit_coupling_included": true, "bare_ionisation_energy_eV": 6.68, "bare_electron_affinity_eV": 0.4}, "fit": "1 cell of GdScO₃(001) on 1 of MgAl₂O₄(110), with [100] along [1-10], in 46.0 Å² and 168 atoms; the film is strained by +1.9% and −0.7% in the plane and −0.4% along its normal", "values": {"valence_offset_eV": 0.5, "conduction_offset_eV": -0.49, "work_of_separation_J_per_m2": 2.7, "shortest_distance_across_A": 1.77, "interface_dipole_eV": -0.83, "alignment": "straddling (type I), with the lower conduction edge in GdScO₃ and the higher valence edge in GdScO₃"}, "standard_errors": {}, "definitions": {"valence_offset_eV": "The film's valence edge less the substrate's.", "conduction_offset_eV": "The film's conduction edge less the substrate's.", "work_of_separation_J_per_m2": "The energy to part the interface into two relaxed slabs, with the film still strained.", "shortest_distance_across_A": "The shortest distance between an atom of the substrate and one of the film.", "interface_dipole_eV": "How far joining raises the film's levels against the substrate's, from where a common vacuum level puts them."}, "search": ["the learned potential PET-MAD, with D3's dispersion, relaxed 32 placings, and has a work of separation of 2.72 J/m² for this one", "MgAl₂O₄ ends, before relaxing and in one cell of its face, in AlO, O at 0.3 Å, Mg₂Al₂O₄ at 1.6 Å, Al₂O₂ at 2.9 Å (the cut goes through a plane of Al₂O₂, and leaves it partly filled, with AlO)", "GdScO₃ ends, before relaxing and in one cell of its face, in O₂, O at 0.4 Å, Gd₂Sc₂ at 1.0 Å, O at 1.7 Å", "the potential has no spin, and was given Y in place of Gd"], "other_endings": [], "bonding": "shortest distance across 1.77 Å (O–Al, the film's atom first); contacts within 1.17 times their covalent radii and 0.7 Å of both atoms' shortest: O–Al 4.4 per nm² at 1.77–2.02 Å, Sc–O 4.4 per nm² at 2.01–2.03 Å, O–Mg 2.2 per nm² at 2.02 Å, Gd–O 4.4 per nm² at 2.38–2.67 Å", "structure": {"cell_A": [[5.7, 0.0, 0.0], [0.0, 8.062, 0.0], [0.0, 0.0, 51.84]], "symbols": "O Al O Mg Mg Al Al O O O O O O Al Al O O Mg Mg Al Al O O O O O O Al Al O O Mg Mg Al Al O O O O O O Al Al O O Mg Mg Al Al O O O O O O Al Al O O Mg Mg Al Al O O O O O O Al Al O O Mg Mg Al Al O O O O O O Al Al O O Mg Mg Al Al O O O O O Al O O O O Gd Sc Sc Gd O O O O O O Gd Sc Sc Gd O O O O O O Gd Sc Sc Gd O O O O O O Gd Sc Sc Gd O O O O O O Gd Sc Sc Gd O O O O O O Gd Sc Sc Gd O O O O O O Gd Sc Sc Gd O O O", "substrate_atoms": 98, "positions_from_the_learned_potential_A": [[3.7, 4.55, 6.74], [3.01, 3.0, 7.07], [2.93, 1.2, 6.95], [2.95, 5.98, 7.94], [5.48, 4.13, 7.99], [1.57, 0.89, 8.22], [4.17, 0.88, 8.36], [4.21, 2.74, 8.41], [4.38, 7.2, 8.26], [1.48, 2.97, 8.0], [1.4, 7.17, 8.15], [2.78, 1.15, 9.56], [0.07, 0.91, 9.28], [0.06, 6.99, 9.43], [2.87, 3.04, 9.71], [2.86, 4.9, 9.69], [0.0, 5.12, 9.66], [0.01, 1.99, 10.94], [2.85, 7.97, 11.05], [4.29, 5.06, 10.98], [1.42, 5.05, 10.97], [1.26, 6.92, 10.97], [1.56, 3.14, 11.0], [4.46, 6.94, 10.99], [4.14, 3.13, 11.05], [5.7, 5.15, 12.26], [2.85, 4.93, 12.26], [2.85, 3.02, 12.41], [5.7, 7.05, 12.41], [0.0, 0.9, 12.56], [2.85, 1.12, 12.56], [2.85, 6.05, 13.83], [5.7, 4.03, 13.83], [1.43, 1.01, 13.83], [4.28, 1.01, 13.83], [4.12, 2.91, 13.83], [4.43, 7.16, 13.83], [1.58, 2.91, 13.83], [1.27, 7.16, 13.83], [2.85, 1.12, 15.11], [5.7, 0.9, 15.11], [0.0, 7.05, 15.26], [2.85, 3.02, 15.26], [2.85, 4.93, 15.41], [5.7, 5.15, 15.41], [5.7, 2.02, 16.69], [2.85, 0.0, 16.69], [4.28, 5.04, 16.69], [1.43, 5.04, 16.69], [1.27, 6.95, 16.69], [1.58, 3.13, 16.69], [4.43, 6.95, 16.69], [4.12, 3.13, 16.69], [0.0, 5.15, 17.96], [2.85, 4.93, 17.96], [2.85, 3.02, 18.11], [0.0, 7.05, 18.11], [5.7, 0.9, 18.26], [2.85, 1.12, 18.26], [2.85, 6.05, 19.54], [0.0, 4.03, 19.54], [1.43, 1.01, 19.54], [4.28, 1.01, 19.54], [4.12, 2.91, 19.54], [4.43, 7.16, 19.54], [1.58, 2.91, 19.54], [1.27, 7.16, 19.54], [2.85, 1.12, 20.81], [0.0, 0.9, 20.81], [0.0, 7.05, 20.96], [2.85, 3.02, 20.96], [2.85, 4.93, 21.11], [0.0, 5.15, 21.11], [5.7, 1.99, 22.42], [2.85, 8.05, 22.39], [4.29, 5.04, 22.38], [1.42, 5.05, 22.37], [1.27, 6.94, 22.37], [1.56, 3.12, 22.34], [4.44, 6.95, 22.42], [4.13, 3.13, 22.37], [5.7, 5.15, 23.68], [2.86, 4.89, 23.62], [2.83, 3.0, 23.71], [0.03, 7.04, 23.89], [0.02, 0.92, 24.05], [2.9, 1.16, 23.94], [2.88, 6.09, 25.09], [0.02, 4.21, 25.38], [1.44, 0.92, 25.27], [4.32, 1.0, 25.24], [4.25, 2.89, 25.33], [4.43, 7.2, 25.3], [1.56, 2.94, 25.12], [1.37, 7.18, 25.11], [2.93, 1.11, 26.44], [2.8, 3.16, 26.37], [3.17, 4.94, 26.6], [4.12, 1.17, 45.09], [4.12, 4.82, 45.1], [2.37, 7.02, 44.82], [5.09, 2.99, 44.4], [2.26, 5.06, 44.33], [2.26, 0.93, 44.32], [4.62, 7.03, 44.3], [1.67, 2.99, 44.06], [0.4, 0.4, 43.25], [0.4, 5.58, 43.25], [3.14, 0.49, 42.59], [3.14, 5.48, 42.59], [4.56, 2.99, 42.32], [1.68, 7.02, 41.82], [4.93, 5.03, 41.64], [4.93, 0.96, 41.64], [2.42, 2.99, 41.5], [5.22, 7.02, 40.93], [0.91, 1.59, 40.57], [0.91, 4.4, 40.57], [3.75, 1.57, 40.03], [3.76, 4.42, 40.03], [2.35, 7.02, 39.65], [5.26, 2.99, 39.08], [2.05, 5.01, 38.95], [2.05, 0.98, 38.95], [4.55, 7.02, 38.81], [1.76, 2.99, 38.25], [0.35, 0.39, 37.87], [0.35, 5.6, 37.87], [3.2, 0.39, 37.31], [3.2, 5.6, 37.31], [4.61, 2.99, 36.93], [1.7, 7.02, 36.37], [4.9, 5.01, 36.23], [4.9, 0.98, 36.23], [2.41, 2.99, 36.1], [5.2, 7.02, 35.54], [0.9, 1.57, 35.15], [0.91, 4.42, 35.16], [3.75, 1.57, 34.6], [3.76, 4.42, 34.6], [2.35, 7.02, 34.22], [5.26, 2.99, 33.65], [2.05, 5.01, 33.52], [2.05, 0.98, 33.52], [4.55, 7.02, 33.38], [1.76, 2.99, 32.82], [0.35, 0.39, 32.44], [0.35, 5.6, 32.44], [3.2, 0.38, 31.88], [3.21, 5.62, 31.91], [4.61, 2.98, 31.52], [1.69, 7.02, 30.99], [4.9, 5.05, 30.82], [4.89, 0.9, 30.79], [2.47, 2.98, 30.69], [5.33, 7.01, 29.92], [0.93, 1.5, 29.84], [0.96, 4.46, 29.91], [3.78, 1.56, 29.21], [3.78, 4.41, 29.28], [2.48, 7.03, 28.71], [5.39, 3.01, 28.46], [2.05, 5.09, 28.27], [2.05, 0.92, 28.24], [4.79, 6.87, 27.6], [1.88, 3.01, 27.87], [0.19, 0.9, 26.87], [0.21, 5.05, 27.21]], "relaxed_positions_A": [[3.7, 4.55, 6.74], [3.01, 3.0, 7.07], [2.93, 1.2, 6.95], [2.95, 5.98, 7.94], [5.48, 4.13, 7.99], [1.57, 0.89, 8.22], [4.17, 0.88, 8.36], [4.21, 2.74, 8.41], [4.38, 7.2, 8.26], [1.48, 2.97, 8.0], [1.4, 7.17, 8.15], [2.78, 1.15, 9.56], [0.07, 0.91, 9.28], [0.06, 6.99, 9.43], [2.87, 3.04, 9.71], [2.86, 4.9, 9.69], [0.0, 5.12, 9.66], [0.01, 1.99, 10.94], [2.85, 7.97, 11.05], [4.29, 5.06, 10.98], [1.42, 5.05, 10.97], [1.26, 6.92, 10.97], [1.56, 3.14, 11.0], [4.46, 6.94, 10.99], [4.14, 3.13, 11.05], [5.7, 5.15, 12.26], [2.85, 4.93, 12.26], [2.85, 3.02, 12.41], [5.7, 7.05, 12.41], [0.0, 0.9, 12.56], [2.85, 1.12, 12.56], [2.85, 6.05, 13.83], [5.7, 4.03, 13.83], [1.43, 1.01, 13.83], [4.28, 1.01, 13.83], [4.12, 2.91, 13.83], [4.43, 7.16, 13.83], [1.58, 2.91, 13.83], [1.27, 7.16, 13.83], [2.85, 1.12, 15.11], [5.7, 0.9, 15.11], [0.0, 7.05, 15.26], [2.85, 3.02, 15.26], [2.85, 4.93, 15.41], [5.7, 5.15, 15.41], [5.7, 2.02, 16.69], [2.85, 0.0, 16.69], [4.28, 5.04, 16.69], [1.43, 5.04, 16.69], [1.27, 6.95, 16.69], [1.58, 3.13, 16.69], [4.43, 6.95, 16.69], [4.12, 3.13, 16.69], [0.0, 5.15, 17.96], [2.85, 4.93, 17.96], [2.85, 3.02, 18.11], [0.0, 7.05, 18.11], [5.7, 0.9, 18.26], [2.85, 1.12, 18.26], [2.85, 6.05, 19.54], [0.0, 4.03, 19.54], [1.43, 1.01, 19.54], [4.28, 1.01, 19.54], [4.12, 2.91, 19.54], [4.43, 7.16, 19.54], [1.58, 2.91, 19.54], [1.27, 7.16, 19.54], [2.85, 1.12, 20.81], [0.0, 0.9, 20.81], [0.0, 7.05, 20.96], [2.85, 3.02, 20.96], [2.85, 4.93, 21.11], [0.0, 5.15, 21.11], [5.7, 1.99, 22.42], [2.85, 8.06, 22.4], [4.29, 5.04, 22.39], [1.42, 5.05, 22.38], [1.27, 6.94, 22.38], [1.57, 3.12, 22.35], [4.44, 6.95, 22.42], [4.13, 3.12, 22.38], [5.7, 5.14, 23.69], [2.86, 4.89, 23.63], [2.83, 2.99, 23.72], [0.03, 7.04, 23.9], [0.02, 0.92, 24.05], [2.9, 1.16, 23.96], [2.87, 6.09, 25.11], [0.02, 4.2, 25.38], [1.44, 0.92, 25.28], [4.33, 0.99, 25.27], [4.24, 2.9, 25.34], [4.43, 7.2, 25.31], [1.56, 2.94, 25.14], [1.37, 7.19, 25.14], [2.93, 1.1, 26.47], [2.79, 3.16, 26.39], [3.17, 4.94, 26.63], [4.11, 1.13, 45.16], [4.11, 4.79, 45.17], [2.36, 6.99, 44.89], [5.08, 2.96, 44.47], [2.25, 5.02, 44.4], [2.25, 0.9, 44.39], [4.61, 6.99, 44.37], [1.66, 2.96, 44.13], [0.39, 0.37, 43.32], [0.39, 5.55, 43.32], [3.13, 0.46, 42.66], [3.13, 5.45, 42.66], [4.55, 2.96, 42.39], [1.68, 6.99, 41.89], [4.92, 5.0, 41.71], [4.92, 0.93, 41.71], [2.41, 2.96, 41.57], [5.21, 6.99, 41.0], [0.9, 1.55, 40.64], [0.9, 4.37, 40.64], [3.75, 1.54, 40.1], [3.75, 4.39, 40.1], [2.34, 6.99, 39.72], [5.25, 2.96, 39.15], [2.05, 4.98, 39.02], [2.05, 0.95, 39.02], [4.54, 6.99, 38.88], [1.75, 2.96, 38.32], [0.34, 0.36, 37.94], [0.34, 5.57, 37.94], [3.19, 0.36, 37.38], [3.2, 5.57, 37.38], [4.6, 2.96, 37.0], [1.69, 6.99, 36.44], [4.9, 4.97, 36.3], [4.9, 0.95, 36.3], [2.4, 2.96, 36.17], [5.19, 6.99, 35.61], [0.9, 1.54, 35.22], [0.9, 4.39, 35.23], [3.75, 1.54, 34.67], [3.75, 4.39, 34.67], [2.34, 6.99, 34.29], [5.25, 2.96, 33.72], [2.05, 4.98, 33.59], [2.05, 0.95, 33.59], [4.54, 6.99, 33.45], [1.75, 2.96, 32.89], [0.34, 0.36, 32.51], [0.34, 5.57, 32.51], [3.19, 0.38, 31.94], [3.2, 5.55, 31.97], [4.64, 2.95, 31.53], [1.68, 6.98, 31.02], [4.89, 5.02, 30.87], [4.88, 0.87, 30.84], [2.45, 2.96, 30.74], [5.26, 6.98, 30.02], [0.91, 1.46, 29.85], [0.96, 4.48, 29.95], [3.76, 1.5, 29.25], [3.77, 4.42, 29.31], [2.42, 7.01, 28.72], [5.36, 2.96, 28.44], [2.03, 5.07, 28.3], [2.06, 0.9, 28.26], [4.76, 6.83, 27.64], [1.92, 2.99, 27.91], [0.16, 0.95, 26.85], [0.21, 5.0, 27.22]], "largest_force_eV_per_A": 0.072}, "notes_on_the_results": {"warnings": ["MgAl₂O₄'s bare levels, and so the dipole, are those of its partly filled plane, and may be far from a real surface's. So may the line-up, where the crystals hardly bond."]}, "run_times": ["structure search with the learned potential PET-MAD and D3 (168 atoms): 455 s on 16 vCPUs (AMD EPYC).", "r²SCAN+rVV10 potentials and edges of a bulk crystal in our DFT code (14 atoms): 4 s on 16 vCPUs (AMD EPYC).", "HSE06 band edges of a bulk crystal in our DFT code (14 atoms): 11 s on 16 vCPUs (Intel Xeon).", "r²SCAN+rVV10 potentials and edges of a bulk crystal in our DFT code (20 atoms): 10 s on 16 vCPUs (AMD EPYC).", "HSE06 band edges of a bulk crystal in our DFT code (20 atoms): 62 s on 60 vCPUs (AMD EPYC).", "r²SCAN+rVV10 relaxation of a slab in our DFT code, 2 runs (70 to 168 atoms): 290 to 1,059 s each on 16 vCPUs (Intel Xeon).", "r²SCAN+rVV10 single point of a slab in our DFT code, 2 runs (70 to 168 atoms): 146 to 541 s each on 16 vCPUs (Intel Xeon).", "r²SCAN+rVV10 relaxation of a slab in our DFT code (98 atoms): 75 s on 16 vCPUs (Intel Xeon).", "r²SCAN+rVV10 single point of a slab in our DFT code (98 atoms): 58 s on 16 vCPUs (Intel Xeon)."]}